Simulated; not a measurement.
{"reaction": "Rh(CH2CHCH2)(CO)2 + Si2H6 → Rh(CH2CHCH2)(SiH3)2(CO)2", "what": "Oxidative addition in the gas: the metal inserts into the Si–SiH3 bond of Si2H6.", "abbreviations": {"CH2CHCH2": "allyl"}, "about": "One reaction of two uncharged molecules in the gas. The first is a precursor for atomic layer or chemical vapour deposition, a fragment of one or the product of its earlier exchanges, and the other a co-reactant, etchant, by-product or radical that it may meet. Such reactions run where doses overlap, and are only analogues of those on a surface. The reaction was listed by rule, so the same pair may react faster in another way, and its molecules may never have been made. Each is taken as a monomer, though some, such as BH3 and many of Al's, dimerise. Formulas show which atoms are joined, and no multiple bonds.", "method": {"program": "PySCF 2.15.1, in Gaussian basis sets with density fitting. Elements beyond Kr have scalar-relativistic core potentials, and lighter ones no relativity.", "search": "The learned potential OrbMol-v2 searched each molecule's shapes, conformers and spins. It sought the path from random guesses with the bonds half made, and by drawing the free molecules together, and followed each saddle down on both sides. Isomers of one complex are taken to interconvert freely.", "structures": "The lowest few forms of each molecule and the lowest path's saddles were relaxed in ωB97X-D3(BJ), in def2-TZVP with def2-SVP on C and H. So were that path's intermediates, and the reactants' complex and the deepest one where the potential binds them by over 34 kJ/mol, in one whole spin. That functional also gave the harmonic vibrations (by finite differences), the dipoles, the Mayer bond orders and the Hirshfeld charges, whose free atoms are spherical, spin-restricted Hartree–Fock ones.", "energies": "Single points on those structures in def2-TZVPD, with no counterpoise correction. ωB97M-V is the main method, and each molecule has the spin that is lowest in it. Open shells are unrestricted, and so is a singlet saddle, pair's complex or molecule with a partly filled d shell, where ωB97X-D3(BJ) finds that lower. Those states were tested for stability only in that functional, from which the others start. The d⁰ molecules of Cr, Ru and Os were tested too, unless a doubt says otherwise, but are taken as open shells only where all four functionals prefer that by 8 kJ/mol or more, since exact exchange favours it. Other singlet molecules are restricted and untested. r²SCAN has no exact exchange, and usually puts barriers too low. Spin–orbit coupling is left out, but for the levels of free O, OH and halogen atoms, which are from separate first-order PBE0 runs in our DFT code.", "thermal_terms": "Ideal gases at 1 bar, of rigid rotors with unscaled harmonic vibrations, each in one conformer. The entropy of modes under about 100 cm⁻¹ is damped by Grimme's formula. All the methods share these terms.", "rates": "Transition-state theory from the free reactants over each saddle, with Eckart's tunnelling. That is in series with their meeting, as hard spheres 5 Å across, and with the products' parting, by detailed balance with such a meeting (or for a single product, with its falling apart at kT/h). They're forward rates, in the limit of high pressure, with any complex in a steady state. An error of 10 kJ/mol changes one eightfold at 300 °C. The shared entropies' error can be tenfold too, and isn't in the spread."}, "known_errors": ["Against measurements on small molecules, ωB97M-V missed three of our five marks. Its reaction enthalpies are off by 7 kJ/mol on average (8%) in 27 cases with no transition metal, which passed, and by 20 (24%) in 14 with one, which missed. Its 16 rates of abstraction are off threefold on average, which passed. Its 12 other rates are off twentyfold, and their changes between like cases by 106%, which missed. The worst are its only two of transition metals: Ti(NMe2)4 with NH3 is ten million times too slow, for no known reason, and Fe(CO)4 with H2, which changes spin, 20,000 times too fast. Its 20 activation energies are off by 7 kJ/mol (42%), which missed. In that order CCSD(T), which lacks that Ti case, is off by 6%, 16%, elevenfold, eightfold and 21%. Four more cases have no calculated rate. Nearly all the rates are of silanes and germanes, and none is of Mo, W, Ru, Rh or Ir, nor of an exchange between centres, a silylation, an addition to an oxo or a transfer of O.", "In 47 random cases with a rate, most of them small, a separate search from other random starts gave one over ten times higher in 1 (2%), by 300,000 times, and over ten times lower in 2.", "DFT refines only the potential's lowest saddle for a stage, unless that fails. "], "molecules": {"Rh(CH2CHCH2)(CO)2": {"spin": "singlet", "charges_e": ["Rh +0.16"], "dipole_D": 2.03, "symmetry_number": 1}, "Si2H6": {"spin": "singlet", "reacting_bonds": ["Si–Si 2.33 Å, order 0.95"], "charges_e": ["Si +0.20"], "dipole_D": 0.0, "symmetry_number": 6}, "Rh(CH2CHCH2)(SiH3)2(CO)2": {"spin": "singlet", "reacting_bonds": ["Rh–Si 2.38 Å, order 0.77", "Rh–Si 2.37 Å, order 0.78"], "charges_e": ["Rh +0.21"], "dipole_D": 3.28, "symmetry_number": 1}}, "the_parted_bond_in_the_product": "Si–Si 2.93 Å, order 0.17", "reaction_enthalpy_at_298_K_kJ_mol": {"ωB97M-V": -69.5, "PW6B95-D3(BJ)": -53.3, "PBE0-D3(BJ)": -60.1, "r²SCAN-D4": -60.7, "range": "16.2 kJ/mol, 27% of their mean size", "signs": "agree"}, "of_which_zero_point_kJ_mol": 11.4, "reaction_entropy_at_298_K_J_mol_K": -175.2, "ωB97M-V_reaction_free_energy_at_1_bar_kJ_mol": {"100 °C": -3.9, "200 °C": 13.8, "300 °C": 31.4, "400 °C": 48.9}, "paths": [{"whole_spin": "singlet", "tries": 176, "path": "The lowest found. A lower one may exist.", "stages": [{"saddle_between": "the reactants' complex and the product, by descents on the potential, whose saddle is like this one", "imaginary_mode_cm-1": "163i", "enthalpy_over_the_free_reactants_at_298_K_kJ_mol": {"ωB97M-V": 27.5, "PW6B95-D3(BJ)": 25.5, "PBE0-D3(BJ)": 24.5, "r²SCAN-D4": 25.8, "range": "3.0 kJ/mol, 12% of their mean size", "signs": "agree"}, "of_which_zero_point_kJ_mol": 6.9, "entropy_at_298_K_J_mol_K": -173.7, "parting": ["Si–Si 2.38 Å, order 0.86"], "forming": ["Rh–Si 2.90 Å, order 0.19", "Rh–Si 2.83 Å, order 0.22"], "charge_on_the_first_reactants_atoms_e": 0.12, "structure_Å": "Rh 0.00 0.00 0.00; C 0.98 -1.65 1.00; H 1.76 -1.17 1.61; H 0.39 -2.42 1.51; C 1.18 -1.74 -0.40; H 0.66 -2.49 -0.99; C 1.81 -0.63 -1.03; H 1.85 -0.59 -2.12; H 2.65 -0.15 -0.52; C -0.64 1.14 -1.41; O -1.00 1.79 -2.27; C -1.71 -0.32 0.80; O -2.73 -0.60 1.23; Si 1.78 2.16 0.76; H 3.04 1.48 1.16; H 1.85 3.57 1.24; H 1.74 2.27 -0.71; Si 0.14 1.54 2.37; H -1.17 2.23 2.21; H 0.89 2.31 3.41; H -0.04 0.20 2.99"}]}], "rates": {"°C": [100, 200, 300, 400], "log10_rate_constant_cm3_per_molecule_and_s": {"ωB97M-V": [-19.4, -18.4, -17.8, -17.3], "PW6B95-D3(BJ)": [-19.1, -18.2, -17.6, -17.2], "PBE0-D3(BJ)": [-19.0, -18.1, -17.5, -17.1], "r²SCAN-D4": [-19.1, -18.2, -17.6, -17.2], "range": [0.4, 0.3, 0.3, 0.2]}, "ωB97M-V_log10_chance_per_collision": [-9.9, -9.0, -8.4, -7.9], "ωB97M-V_limited_at_300_°C_by": "a saddle", "ωB97M-V_tunnelling_factor_at_the_highest_saddle": [1.0, 1.0, 1.0, 1.0]}, "doubts": ["A single product has to lose its energy in collisions, so at a reactor's low pressure the rate can be far lower, or the product may fall apart in another way."], "run_times": ["search over shapes, conformers and spins, with the learned potential OrbMol-v2, 3 runs (8 to 21 atoms): 16 to 191 s each on 4 vCPUs (AMD EPYC, Intel Xeon).", "ωB97X-D3(BJ) relaxations and vibrations, and single points in four functionals, in PySCF (13 atoms): 844 s on 8 vCPUs (Intel Xeon).", "ωB97X-D3(BJ) relaxations and vibrations, and single points in four functionals, in PySCF (8 atoms): 60 s on 4 vCPUs (AMD EPYC).", "ωB97X-D3(BJ) relaxations and vibrations, and single points in four functionals, in PySCF (21 atoms): 1,916 s on 16 vCPUs (AMD EPYC).", "search for a reaction's path, with the learned potential OrbMol-v2, 2 runs (21 atoms): 721 to 897 s each on 16 vCPUs (AMD EPYC).", "ωB97X-D3(BJ) saddle search and vibrations, and single points in four functionals, in PySCF (21 atoms): 1,794 s on 16 vCPUs (AMD EPYC)."]}